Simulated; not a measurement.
{"formula": "RaSr2MgSi2O8", "space_group": "P-3m1", "property": "Bader charges", "method": {"name": "r²SCAN, with Bader's analysis of the density", "program": "our DFT code", "known_error": "In our tests on over 100 crystals, our DFT code's and VASP's mean charges of an element differed by 0.01 e in the median, and by about 0.3 e at most, in perchlorates, where our DFT code's match a calculation with all the electrons."}, "notes": ["A Bader charge is not an oxidation state: in a salt it's usually smaller, and in an alloy it also counts how the atoms share the space.", "Our own script averages the atoms' charges, and gives any maximum of the density on a bond between two like atoms of a non-metal or metalloid to those atoms.", "The values leave out spin–orbit coupling.", "The remaining notes are on the crystal's structure and ground state.", "Nearly all the compounds of Ra from which the hull is built are copies of like elements' compounds, so a missing competing phase is likelier than usual.", "The gap in r²SCAN is typically 20 to 30% too narrow, by our tests."], "values": {"mean_charges_e": {"Ra": 1.65, "Sr": 1.63, "Mg": 1.78, "Si": 3.29, "O": -1.66}, "mean_basin_volumes_Å3": {"Ra": 25.5, "Sr": 16.1, "Mg": 4.5, "Si": 2.8, "O": 14.9}}, "structure": {"cell": {"a": 5.525, "c": 7.075}, "sites": [["Ra", "1a", 0, 0, 0], ["Sr", "2d", "1/3", "2/3", 0.3364], ["Mg", "1b", 0, 0, 0.5], ["Si", "2d", "1/3", "2/3", 0.7667], ["O", "2d", "1/3", "2/3", 0.9936], ["O", "6i", 0.176, 0.824, 0.6735]], "relaxed_in": "r²SCAN", "starting_structure": "a guess, made by putting other elements into another crystal's structure, with its cell estimated from like compounds, by learned potentials and a fit to DFT's volumes"}, "ground_state": {"method": "r²SCAN", "program": "our DFT code", "energy_above_hull_meV_per_atom": 0, "magnetic_order": "none"}, "run_times": {"this_property": ["Our DFT code, r²SCAN single point with Bader charges (14 atoms, 288 k-points): 29 s on 4 vCPUs (Intel Xeon)."]}}